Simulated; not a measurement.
{"formula": "Sr2SnGe2", "space_group": "Cmmm", "property": "plasma frequency and Fermi velocity", "method": {"name": "r²SCAN", "program": "Our DFT code and BoltzTraP2 26.3.1", "known_error": "In our tests on 28 metals, its plasma frequencies missed the measured ones by 13% in the median and were mostly too high, most of all in the magnets Fe and FeSn, at 1.7 and 2.6 times the measured."}, "notes": ["BoltzTraP2 interpolated the bands from 622 irreducible k-points. The sums over the Fermi surface are at 300 K, without spin–orbit coupling. The plasma frequency is Drude's, unscreened. All electrons are taken to have one mean free path λ, which isn't calculated. Correlations that make electrons heavier are left out."], "caution": "The crystal's structure or ground state is in some doubt; see the notes after the results.", "structure": {"cell": {"a": 4.022, "b": 14.984, "c": 4.685}, "sites": [["Sr", "4i", 0, 0.1283, 0], ["Sn", "2c", 0.5, 0, 0.5], ["Ge", "4j", 0, 0.3, 0.5]], "relaxed_in": "r²SCAN", "starting_structure": "a guess, made by putting other elements into another crystal's structure, and relaxing or resizing it with learned potentials"}, "values": {"plasma_frequency_eV": 4.01, "rms_fermi_velocity_1e5_m_per_s": 7.74, "resistivity_times_mean_free_path_1e-16_ohm_m2": 25.1, "lowest_plasma_frequency_eV": 3.5, "highest_plasma_frequency_eV": 4.52, "resistivity_times_mean_free_path_along_best_axis_1e-16_ohm_m2": 20.4, "resistivity_times_mean_free_path_along_worst_axis_1e-16_ohm_m2": 29.0}, "ground_state": {"method": "r²SCAN", "program": "our DFT code", "energy_above_hull_meV_per_atom": 36, "magnetic_order": "none"}, "repeats": [{"of": "a sum over the Fermi surface", "report": ["Fermi surface at 300 K, on the structure that our DFT code relaxed, by BoltzTraP2 on VASP's bands in r²SCAN without spin–orbit coupling.", "The plasma frequency is 4.52 eV along a, 3.96 along b and 3.51 along c, with a root mean square of 4.01. The root-mean-square velocity is 7.75 × 10⁵ m/s. On its own k-mesh and at 300 K, this sum has 0.29 states per eV and atom at the Fermi level.", "With one mean free path for all electrons, the resistivity times that path is 20.4 × 10⁻¹⁶ Ω m² along a, 27.9 along b and 28.9 along c, with a harmonic mean of 25.1.", "Each run chooses its own uniform k-mesh, which here has 3,840 points, so part of any difference from another run may be the mesh's."], "run_times": {"this_calculation": ["BoltzTraP2, band interpolation and Boltzmann transport, 3 runs (5 atoms, 4 bands): from 6 s (99 irreducible k-points) to 8 s (622 irreducible k-points) on 4 vCPUs (AMD EPYC), summing to 20 s."]}}], "notes_on_the_results": {"notes": ["The plasma frequency is 4.52 eV along a, 3.96 along b and 3.50 along c, with a root mean square of 4.01. On their own k-mesh, these sums have 0.29 states per eV and atom at the Fermi level.", "The resistivity times λ is 20.4 × 10⁻¹⁶ Ω m² along a, 27.9 along b and 29.0 along c, with a harmonic mean of 25.1.", "The remaining notes are on the crystal's structure and ground state.", "Learned potentials relaxed some other structures of this formula and put them higher, and DFT didn't calculate them, so one may still be lower."]}, "run_times": {"this_property": ["Our DFT code, r²SCAN single point with band energies, 2 runs (5 atoms, 336 k-points): 16 s (bands at 99 k-points) and 16 s (bands at 268 k-points) on 4 vCPUs (Intel Xeon).", "Our DFT code, r²SCAN single point with band energies, 3 runs (5 atoms, 336 k-points): from 7 s (bands at 320 k-points) to 8 s (bands at 622 k-points) on 16 vCPUs (AMD EPYC), summing to 23 s.", "BoltzTraP2, band interpolation and Boltzmann transport, 3 runs (5 atoms, 4 bands): from 7 s (268 irreducible k-points) to 9 s (99 irreducible k-points) on 4 vCPUs (AMD EPYC), summing to 24 s.", "Together these used 9.9 vCPU-minutes."]}}